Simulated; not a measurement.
{"formula": "GdY7O12", "space_group": "I2_12_12_1", "property": "refractive index and optical absorption", "method": {"name": "r²SCAN by independent particles, moved to HSE06's gap, without excitons, local fields, phonons or spin–orbit coupling", "program": "dft", "known_error": "We have no test on magnets, and in our tests on 54 other crystals with direct gaps over 1.2 eV, it missed the refractive index measured below the gap by 3% on average."}, "notes": ["In a magnet one shift for all transitions is crude, and those within an ion's own shell, which colour many such crystals, are missing. r²SCAN misplaces the f levels of Gd, so the transitions from or to them are unreliable.", "The remaining notes are on the crystal's structure and ground state.", "The gap in r²SCAN is typically 20 to 30% too narrow, by our tests.", "r²SCAN can choose the wrong magnetic order, or give one to a crystal that really has none."], "caution": "The crystal's structure or ground state is in some doubt; see the notes after the results.", "values": {"refractive_index_at_long_wavelengths": 1.89, "electronic_permittivity": 3.59, "refractive_index_at_589_nm": 1.92, "birefringence_at_long_wavelengths": 0.0, "birefringence_at_589_nm": 0.0, "abbe_number": 44, "onset_of_direct_absorption_at_1_per_μm_eV": 5.69, "onset_above_band_gap_eV": 0.17, "onset_of_direct_absorption_at_10_per_μm_eV": 6.43, "direct_absorption_at_589_nm_per_μm": 0, "efficiency_of_an_ideal_solar_cell_0.5_μm_thick_by_direct_absorption_percent": 0.0}, "structure": {"cell": {"a": 10.63, "b": 10.633, "c": 10.639}, "sites": [["Gd", "4c", 0, 0.25, 0.2181], ["Y", "4a", 0.2832, 0, 0.25], ["Y", "4a", 0.7816, 0, 0.25], ["Y", "4b", 0.25, 0.2167, 0], ["Y", "4b", 0.25, 0.7176, 0], ["Y", "4c", 0, 0.25, 0.7174], ["Y", "8d", 0.0007, 0.4998, 0.9988], ["O", "8d", 0.0982, 0.1408, 0.8698], ["O", "8d", 0.0996, 0.3608, 0.3718], ["O", "8d", 0.1297, 0.4012, 0.6414], ["O", "8d", 0.1307, 0.0963, 0.139], ["O", "8d", 0.1404, 0.13, 0.5985], ["O", "8d", 0.1423, 0.3706, 0.0979]], "relaxed_in": "r²SCAN", "starting_structure": "a guess, made by putting other elements into another crystal's structure, and relaxing or resizing it with learned potentials"}, "ground_state": {"method": "r²SCAN", "program": "dft", "energy_above_hull_meV_per_atom": 1, "magnetic_order": "ferromagnetic", "kind_of_order_is_decided_in_this_method": false}, "notes_on_the_results": {"notes": ["Every transition is moved up by 1.07 eV, which makes the least direct gap 5.57 eV, as in HSE06. The band gap in HSE06 is 5.51 eV, and without a phonon or the flip of a spin nothing is absorbed between the two.", "The transition across r²SCAN's least direct gap, at Γ, is weak: its Kane energy 2|p|²/m is 0.68 eV, as a mean over polarisations (0.00 along a, 0.00 along b and 2.0 along c). The first transition at that point whose mean Kane energy is 1 eV or more lies 0.09 eV higher.", "The polarisations' onsets lie close together: their spread, from where one reaches 1 per μm to where all do, is 0.03 eV.", "Up to 13 eV, the mean ε₂, smoothed, has a peak of 5.4 at 11.1 eV.", "The onsets share the error of HSE06's gap. In our tests on crystals other than halides to which it gave 4 to 6 eV, HSE06 missed 14 measured band gaps by 0.4 eV on average, nearly always too narrow, and 28 edges of absorption by as much, either way.", "The remaining notes are on the crystal's structure and ground state.", "The magnetic order is undecided, since the lowest states are too close to rank with confidence.", "The gap depends on the order: in r²SCAN and on the same k-points, another state, with opposed spins and no net moment, has a gap that is 0.08 eV wider."]}, "run_times": {"this_property": ["HSE06 single point with band energies (40 atoms, 2×2×2 k-mesh, bands at 2 k-points, spin-polarised): 1.8 min on 16 vCPUs (AMD EPYC).", "r²SCAN single point with independent-particle optics, 2 runs (40 atoms, 72 k-points, spin-polarised): 2.6 min (1 k-point for the optics, 165 empty bands) and 38 min (219 empty bands) on 16 vCPUs (AMD EPYC).", "Together these used 11 vCPU-hours."]}}